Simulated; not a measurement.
{"series": "Wet etching by OH⁻, with 3 further water molecules: M(OH)F(H₂O)–OM(OH)₂(H₂O)", "what_changes": "the element M", "about": "These values are gathered from the members' own records, and the series may have further members that aren't given here. A pair of members is compared in the methods that have both. The methods disagree on it if two put it in opposite orders, each by more than any stated margin, and it's otherwise too close to tell if one is within that margin. Signs are counted likewise. A percentage is null where the mean size is within the margin. Agreement between methods doesn't show that they're right.", "quantities": [{"quantity": "the free-energy barrier at 25 °C, in kJ/mol, as the largest rise from the separate reactants, their complex or an intermediate", "methods_and_checks": ["Each cluster is a free molecule, whose name gives the bond that breaks after a dash, or as atoms 1 and 2 of its SMILES, and one step's rate isn't a film's etch rate. The functionals' values are def2-TZVPD single points by PySCF 2.15.1, in SMD water unless another continuum is named, on B3LYP-D4's structures, which a learned potential proposed, and with B3LYP-D4's vibrations. Any CCSD(T) is Psi4 1.11's DLPNO, with MP2's correction to the basis limit and ωB97M-V's solvation. The separate reactants are the cluster alone, and the etchant with its waters, each at 1 mol/L but for water, which is pure. Every method's barrier is along the path whose top is the lowest found by ωB97M-V, though it may start from a minimum beside that path, and every method's highest free energy is on that same path, which needn't be the lowest by the other methods. These calculations missed their check against measurements. ωB97M-V's barriers are 13 kJ/mol (17%) off on average for molecules in water, and order 49 of 53 clearly different pairs rightly, but its differences are about as far off as the measured ones are large. Against films' etch rates it's 27 kJ/mol (30%) off for Si, Ge and their compounds, and 44 (54%) too low for metals' oxides. It orders only 24 of 35 clear pairs of films rightly, and wrongly makes nitride faster than silica in dilute HF, and Ge slower than Si in H₂O₂.", "A metal starts with at most four neighbours here, fewer than it has in many solids, and so may react far more easily than its film. Its levels include its uptake of water, which is taken to be fast, so they aren't like for like with a nonmetal's. It can take up only the case's own few waters, which it shares with any second metal, so it may still have too few.", "Water's own path also runs in such a bath, so a barrier above water's doesn't mean that this etchant slows the step."], "members": [{"member": "Al(OH)F(H₂O)–OAl(OH)₂(H₂O)", "note": "Hydrolysis. The cluster's form has OH(Al) and OH(Al)(Al) in place of the named form's O(Al)(Al) and OH₂(Al), since none was found that is clearly lower by ωB97M-V.", "ωB97M-V": 31.0, "PBE0-D3(BJ)": 32.7, "r²SCAN-D4": 29.2, "LC-ωPBE-D3(BJ)": 31.2, "ωB97M-V in C-PCM": 29.1}, {"member": "Ga(OH)F(H₂O)–OGa(OH)₂(H₂O)", "note": "Hydrolysis. The cluster's form has OH(Ga) and OH(Ga)(Ga) in place of the named form's O(Ga)(Ga) and OH₂(Ga), since none was found that is clearly lower by ωB97M-V.", "ωB97M-V": 22.8, "PBE0-D3(BJ)": 25.6, "r²SCAN-D4": 20.6, "LC-ωPBE-D3(BJ)": 25.5, "ωB97M-V in C-PCM": 20.8}, {"member": "In(OH)F(H₂O)–OIn(OH)₂(H₂O)", "note": "Hydrolysis. The cluster's form has OH(In) and OH(In)(In) in place of the named form's O(In)(In) and OH₂(In), since none was found that is clearly lower by ωB97M-V.", "ωB97M-V": 35.3, "PBE0-D3(BJ)": 29.2, "r²SCAN-D4": 29.7, "LC-ωPBE-D3(BJ)": 33.1, "ωB97M-V in C-PCM": 37.6}, {"member": "Sc(OH)F(H₂O)–OSc(OH)₂(H₂O)", "note": "Hydrolysis. The cluster's form has OH(Sc) and OH(Sc)(Sc) in place of the named form's O(Sc)(Sc) and OH₂(Sc), since none was found that is clearly lower by ωB97M-V.", "ωB97M-V": 33.5, "PBE0-D3(BJ)": 35.1, "r²SCAN-D4": 32.2, "LC-ωPBE-D3(BJ)": 33.2, "ωB97M-V in C-PCM": 33.9}, {"member": "Y(OH)F(H₂O)–OY(OH)₂(H₂O)", "note": "Hydrolysis. The cluster's form has OH(Y) and OH(Y)(Y) in place of the named form's O(Y)(Y) and OH₂(Y), since none was found that is clearly lower by ωB97M-V.", "ωB97M-V": 35.2, "PBE0-D3(BJ)": 36.3, "r²SCAN-D4": 34.5, "LC-ωPBE-D3(BJ)": 33.4, "ωB97M-V in C-PCM": 33.6}], "agreement": {"margin": 4.0, "all methods": {"on_each_member's_sign": {"agree": 5, "disagree": 0}, "on_each_pair's_order": {"agree": 3, "disagree": 0, "too_close_to_tell": 7}}, "PBE0-D3(BJ) against ωB97M-V": {"on_each_member's_sign": {"agree": 5, "disagree": 0}, "on_each_pair's_order": {"agree": 3, "disagree": 0, "too_close_to_tell": 7}, "mean_difference": 0.22, "mean_absolute_difference_as_percent_of_the_mean_size": 8.4, "mean_absolute_difference_in_changes_between_members_as_percent_of_their_mean_size": 63.0}, "r²SCAN-D4 against ωB97M-V": {"on_each_member's_sign": {"agree": 5, "disagree": 0}, "on_each_pair's_order": {"agree": 5, "disagree": 0, "too_close_to_tell": 5}, "mean_difference": -2.32, "mean_absolute_difference_as_percent_of_the_mean_size": 7.4, "mean_absolute_difference_in_changes_between_members_as_percent_of_their_mean_size": 36.6}, "LC-ωPBE-D3(BJ) against ωB97M-V": {"on_each_member's_sign": {"agree": 5, "disagree": 0}, "on_each_pair's_order": {"agree": 4, "disagree": 0, "too_close_to_tell": 6}, "mean_difference": -0.28, "mean_absolute_difference_as_percent_of_the_mean_size": 4.6, "mean_absolute_difference_in_changes_between_members_as_percent_of_their_mean_size": 40.4}, "ωB97M-V in C-PCM against ωB97M-V": {"on_each_member's_sign": {"agree": 5, "disagree": 0}, "on_each_pair's_order": {"agree": 6, "disagree": 0, "too_close_to_tell": 4}, "mean_difference": -0.56, "mean_absolute_difference_as_percent_of_the_mean_size": 5.2, "mean_absolute_difference_in_changes_between_members_as_percent_of_their_mean_size": 37.3}}}, {"quantity": "the path's highest free energy above the separate reactants at 25 °C, in kJ/mol", "methods_and_checks": ["Each cluster is a free molecule, whose name gives the bond that breaks after a dash, or as atoms 1 and 2 of its SMILES, and one step's rate isn't a film's etch rate. The functionals' values are def2-TZVPD single points by PySCF 2.15.1, in SMD water unless another continuum is named, on B3LYP-D4's structures, which a learned potential proposed, and with B3LYP-D4's vibrations. Any CCSD(T) is Psi4 1.11's DLPNO, with MP2's correction to the basis limit and ωB97M-V's solvation. The separate reactants are the cluster alone, and the etchant with its waters, each at 1 mol/L but for water, which is pure. Every method's barrier is along the path whose top is the lowest found by ωB97M-V, though it may start from a minimum beside that path, and every method's highest free energy is on that same path, which needn't be the lowest by the other methods. These calculations missed their check against measurements. ωB97M-V's barriers are 13 kJ/mol (17%) off on average for molecules in water, and order 49 of 53 clearly different pairs rightly, but its differences are about as far off as the measured ones are large. Against films' etch rates it's 27 kJ/mol (30%) off for Si, Ge and their compounds, and 44 (54%) too low for metals' oxides. It orders only 24 of 35 clear pairs of films rightly, and wrongly makes nitride faster than silica in dilute HF, and Ge slower than Si in H₂O₂.", "A metal starts with at most four neighbours here, fewer than it has in many solids, and so may react far more easily than its film. Its levels include its uptake of water, which is taken to be fast, so they aren't like for like with a nonmetal's. It can take up only the case's own few waters, which it shares with any second metal, so it may still have too few.", "Water's own path also runs in such a bath, so a barrier above water's doesn't mean that this etchant slows the step."], "members": [{"member": "Al(OH)F(H₂O)–OAl(OH)₂(H₂O)", "ωB97M-V": -36.8, "PBE0-D3(BJ)": -33.2, "r²SCAN-D4": -40.7, "LC-ωPBE-D3(BJ)": -28.1, "ωB97M-V in C-PCM": -59.7}, {"member": "Ga(OH)F(H₂O)–OGa(OH)₂(H₂O)", "ωB97M-V": -36.6, "PBE0-D3(BJ)": -33.4, "r²SCAN-D4": -44.3, "LC-ωPBE-D3(BJ)": -26.2, "ωB97M-V in C-PCM": -62.9}, {"member": "In(OH)F(H₂O)–OIn(OH)₂(H₂O)", "ωB97M-V": -50.0, "PBE0-D3(BJ)": -36.8, "r²SCAN-D4": -63.1, "LC-ωPBE-D3(BJ)": -38.7, "ωB97M-V in C-PCM": -89.4}, {"member": "Sc(OH)F(H₂O)–OSc(OH)₂(H₂O)", "ωB97M-V": -64.2, "PBE0-D3(BJ)": -39.3, "r²SCAN-D4": -61.5, "LC-ωPBE-D3(BJ)": -47.8, "ωB97M-V in C-PCM": -98.2}, {"member": "Y(OH)F(H₂O)–OY(OH)₂(H₂O)", "ωB97M-V": -54.3, "PBE0-D3(BJ)": -32.5, "r²SCAN-D4": -52.4, "LC-ωPBE-D3(BJ)": -41.5, "ωB97M-V in C-PCM": -123.9}], "agreement": {"margin": 4.0, "all methods": {"on_each_member's_sign": {"agree": 5, "disagree": 0}, "on_each_pair's_order": {"agree": 2, "disagree": 2, "too_close_to_tell": 6}}, "PBE0-D3(BJ) against ωB97M-V": {"on_each_member's_sign": {"agree": 5, "disagree": 0}, "on_each_pair's_order": {"agree": 3, "disagree": 1, "too_close_to_tell": 6}, "mean_difference": 13.3, "mean_absolute_difference_as_percent_of_the_mean_size": 27.6, "mean_absolute_difference_in_changes_between_members_as_percent_of_their_mean_size": 84.7}, "r²SCAN-D4 against ωB97M-V": {"on_each_member's_sign": {"agree": 5, "disagree": 0}, "on_each_pair's_order": {"agree": 7, "disagree": 1, "too_close_to_tell": 2}, "mean_difference": -4.02, "mean_absolute_difference_as_percent_of_the_mean_size": 12.1, "mean_absolute_difference_in_changes_between_members_as_percent_of_their_mean_size": 56.7}, "LC-ωPBE-D3(BJ) against ωB97M-V": {"on_each_member's_sign": {"agree": 5, "disagree": 0}, "on_each_pair's_order": {"agree": 8, "disagree": 0, "too_close_to_tell": 2}, "mean_difference": 11.9, "mean_absolute_difference_as_percent_of_the_mean_size": 24.6, "mean_absolute_difference_in_changes_between_members_as_percent_of_their_mean_size": 24.5}, "ωB97M-V in C-PCM against ωB97M-V": {"on_each_member's_sign": {"agree": 5, "disagree": 0}, "on_each_pair's_order": {"agree": 8, "disagree": 1, "too_close_to_tell": 1}, "mean_difference": -38.4, "mean_absolute_difference_as_percent_of_the_mean_size": 79.5, "mean_absolute_difference_in_changes_between_members_as_percent_of_their_mean_size": 146.5}}}]}